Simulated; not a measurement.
{"property": "how strain changes a point defect's energies", "host": "α-Al2O3", "formula": "Al2O3", "defect": "Ca on a site of Al paired with N on a site of O", "symbol": "Ca_Al–N_O", "method": "Plane-wave PAW DFT, in a supercell of 190 sites with one k-point away from Γ, Gaussian smearing of 0.01 eV and no symmetry, at 0 K and without vibrations, dispersion or spin–orbit coupling. Each charge starts from its own lowest site, structure and spin, which a search of many sites, rebonded shapes and random moves had found in r²SCAN and HSE06, without strain and with an older build. HSE06 relaxed the atoms to 0.005 eV/Å without strain, and to 0.01 at each strain of the series. DD-r²SCAN and r²SCAN each moved the atoms again, without strain. Each method has its own lattice and elastic constants, and its cutoff's middle is 510 eV in HSE06, 570 eV in DD-r²SCAN and 570 eV in r²SCAN. DD-r²SCAN is a dielectric-dependent global hybrid on r²SCAN, whose 32.2% of exact exchange is the inverse of r²SCAN's optical permittivity. G₀W₀ gives only the slope of the host's gap, on r²SCAN's orbitals and lattice and among 4×4×4 k-points. Each relaxed cell was searched for lower electronic states, with an open shell's net spin held. A strained one starts from the unstrained structure and magnetic order, so another form may come lower under strain. Dipoles come from the stress less the perfect supercell's, averaged over the defect's own symmetry. Charged formation energies have Kumagai and Oba's correction, with r²SCAN's static permittivity and its slope in the strain. Their dipoles take the band edge's own slope, in place of the program's estimated offset.", "known_error": "Against measurements, and as a share of their mean size, HSE06 missed the volumes of 12 dopants in Si, Ge, GaAs and diamond by 20% on average, the pressure shifts of 16 levels in Si, Ge, GaAs and InP by 19%, and the traceless dipoles of 6 defects in Si and diamond by 26%, with every clear sign right. Most of those levels' shifts are largely the band's own. No other host was checked, and so no oxide or nitride.", "definitions": "Strain and stress are positive in tension. The conventional cell's a lies along x and its b in the plane of x and y, and tensors are listed as xx, yy, zz, yz, xz and xy. The elastic dipole is minus the formation energy's slope in the strain, with the atoms' chemical potentials fixed. The relaxation volume is that energy's slope in the pressure, where 1 Å³ is 6.24 meV/GPa. It's the crystal's change of volume at a fixed number of sites. An atom's listed neighbours are only its nearest, and may leave out bonds that are over about a tenth longer. A charged defect's values depend on where its electrons go, and have the Fermi level tied to the valence band's top unless they name the conduction band. Where a strain splits either edge, dipoles and slopes take its mean, while the series takes the highest valence state and the lowest conduction one. Under biaxial strain the crystal is a film on the named plane with a free face, and under uniaxial stress a bar along the named direction with free sides, both by linear elasticity. Slopes are for the printed orientation under each equivalent plane or direction. The series takes at each sign the one that lowers the energy most, as if the defect could turn. Each charge is oriented and turned by itself, so the difference of two charges' printed slopes needn't be a level's. The values hold only for the printed form and its copies under the host's symmetry. Any form on an unlike site or along an unlike bond wasn't strained, though it can lie close in energy and have slopes of the other sign.", "notes": ["At the charge -2: In the search this pair lay above its separated parts at every Fermi level, so it isn't bound, and would last only while they can't move.", "By the search it can also take the charge +2, +4 and +5, at which it wasn't strained.", "All the methods share a supercell and k-point that needn't have the host's symmetry. Where an unpaired electron has nearly equal orbitals to choose from, that can pick one or turn the dipole."], "host_crystal": {"space_group": "R-3c", "a_b_c_Å": {"HSE06": [4.753, 4.753, 12.98], "DD-r²SCAN": [4.719, 4.719, 12.89], "r²SCAN": [4.759, 4.759, 12.996]}, "volume_per_atom_Å3": {"HSE06": 8.46, "DD-r²SCAN": 8.29, "r²SCAN": 8.5}, "bulk_modulus_GPa": {"HSE06": 258, "DD-r²SCAN": 277, "r²SCAN": 255}, "elastic_constants_in_HSE06_GPa": {"C11": 500, "C12": 166, "C13": 121, "C14": 21, "C24": -21, "C33": 503, "C44": 150, "C56": 21, "C66": 167}, "band_gap_eV": {"HSE06": 8.17, "DD-r²SCAN": 10.51, "r²SCAN": 7.15}, "gap_under_pressure_meV_per_GPa": {"HSE06": 51.3, "DD-r²SCAN": 50.2, "r²SCAN": 49.6, "G₀W₀": 56.8}, "dipole_to_add_per_unit_charge_for_the_conduction_band_in_HSE06_eV": [17.6, 17.6, 5.3, 0.0, 0.0, 0.0]}, "states": [{"charge": 0, "net_spin_μB": 0, "structure_in_HSE06": {"point_group_within_0.1_Å": "1", "in_words": "One N has 1 O at 1.55 Å, 3 Al at 1.87 to 1.93 Å and 1 Ca at 2.21 Å, and lies 0.71 Å from a site of O, which in the perfect crystal has 4 neighbours at a mean 1.91 Å. One Ca has 2 O at 2.09 Å, 1 N at 2.21 Å, 3 O at 2.28 to 2.41 Å and 4 Al at 2.78 to 3.00 Å, and lies 0.40 Å from a site of Al, which in the perfect crystal has 6 neighbours at a mean 1.91 Å. The host's other largest moves are O by 0.35 Å.", "nearest_atoms_Å": ["N -0.41 -0.99 -0.26", "Ca 0.41 0.99 0.26", "O -0.43 -2.54 -0.22", "Al 0.57 -1.56 -1.74", "Al 0.51 -1.59 1.29", "Al -1.99 -0.30 -1.13", "O 2.40 1.30 -0.29", "O -0.57 2.76 -0.27", "O -1.04 1.18 2.00", "O 1.24 -0.17 2.04", "O 1.26 2.46 1.98", "Al -1.87 2.55 1.10", "Al 0.49 1.18 3.17", "Al 2.85 2.53 1.09"]}, "Bader_charges_and_volumes_in_HSE06": "N -1.36 e and 10.8 Å³; Ca +1.54 e and 9.9 Å³; the perfect host's Al +2.59 e and 3.1 Å³; the perfect host's O -1.72 e and 12.0 Å³", "elastic_dipole_eV": {"HSE06": [29.6, 17.7, 23.4, 1.1, -3.2, 0.3], "DD-r²SCAN": [31.2, 18.8, 24.2, 1.0, -3.2, 0.4], "r²SCAN": [29.4, 17.4, 22.9, 1.0, -3.1, 0.3]}, "relaxation_volume_Å3": {"HSE06": 14.6, "DD-r²SCAN": 14.3, "r²SCAN": 14.6}, "slopes_of_the_formation_energy": {"meV_per_%_of_biaxial_strain": {"(0 0 1)": {"HSE06": -359, "DD-r²SCAN": -383, "r²SCAN": -360}}, "meV_per_%_of_strain_under_uniaxial_stress": {"[1 0 0]": {"HSE06": -201, "DD-r²SCAN": -214, "r²SCAN": -202}, "[0 1 0]": {"HSE06": -80, "DD-r²SCAN": -86, "r²SCAN": -80}, "[1 1 0]": {"HSE06": -97, "DD-r²SCAN": -106, "r²SCAN": -98}}}}, {"charge": -1, "net_spin_μB": 1, "structure_in_HSE06": {"point_group_within_0.04_Å": "1", "in_words": "One N has 3 Al at 1.86 to 1.96 Å and 1 Ca at 2.31 Å, and lies 0.19 Å from a site of O, which in the perfect crystal has 4 neighbours at a mean 1.91 Å. One Ca has 3 O at 2.06 to 2.08 Å, 2 O at 2.26 to 2.28 Å, 1 N at 2.31 Å and 4 Al at 2.83 to 2.89 Å, and lies 0.23 Å from a site of Al, which in the perfect crystal has 6 neighbours at a mean 1.91 Å. The host's other largest moves are O by 0.33 Å and O by 0.32 Å. The largest moments, in μB, are 0.72 on N.", "nearest_atoms_Å": ["N 0.38 -0.69 0.84", "Ca -0.38 0.69 -0.84", "Al 2.08 -0.68 1.58", "Al -0.38 -2.11 -0.16", "Al -0.34 0.73 1.99", "O -1.22 -1.07 -1.52", "O -1.44 2.34 -1.50", "O 1.60 0.82 -1.49", "O -1.91 0.78 0.82", "O 0.47 2.02 0.81", "Al -2.74 2.11 -0.11", "Al 2.05 2.07 -0.11"]}, "Bader_charges_and_volumes_in_HSE06": "N -1.67 e and 13.2 Å³; Ca +1.52 e and 9.5 Å³", "elastic_dipole_eV": {"HSE06": [30.0, 29.7, 13.9, 1.7, 1.2, 0.3], "DD-r²SCAN": [32.0, 31.8, 14.7, 1.8, 1.4, 0.3], "r²SCAN": [29.8, 29.4, 13.1, 1.7, 1.1, 0.4]}, "relaxation_volume_Å3": {"HSE06": 15.0, "DD-r²SCAN": 14.9, "r²SCAN": 14.9}, "relaxation_volume_with_the_Fermi_level_at_the_conduction_band_Å3": {"HSE06": 6.8, "DD-r²SCAN": 6.9, "r²SCAN": 7.0}, "slopes_of_the_formation_energy": {"meV_per_%_of_biaxial_strain": {"(0 0 1)": {"HSE06": -530, "DD-r²SCAN": -567, "r²SCAN": -530}}, "meV_per_%_of_strain_under_uniaxial_stress": {"[1 0 0], [0 1 0]": {"HSE06": -185, "DD-r²SCAN": -199, "r²SCAN": -186}, "[1 1 0]": {"HSE06": -188, "DD-r²SCAN": -202, "r²SCAN": -190}}}}, {"charge": -2, "net_spin_μB": 0, "structure_in_HSE06": {"point_group_within_0.1_Å": "1", "in_words": "One N has 3 Al at 1.78 to 1.85 Å and 1 Ca at 2.23 Å, and lies on a site of O, which in the perfect crystal has 4 neighbours at a mean 1.91 Å. One Ca has 3 O at 2.08 to 2.10 Å, 1 N at 2.23 Å, 2 O at 2.30 Å and 4 Al at 2.78 to 2.88 Å, and lies 0.23 Å from a site of Al, which in the perfect crystal has 6 neighbours at a mean 1.91 Å. The host's other largest moves are O by 0.34 Å, O by 0.33 Å and O by 0.32 Å.", "nearest_atoms_Å": ["N -0.75 -0.02 -0.83", "Ca 0.75 0.02 0.83", "Al -1.60 1.37 -1.54", "Al -1.59 -1.33 0.05", "Al 0.72 0.05 -1.95", "O -0.33 -1.63 1.50", "O -0.09 1.80 1.49", "O 2.74 -0.10 1.48", "O 1.63 -1.30 -0.83", "O 1.54 1.42 -0.82", "Al 0.75 2.78 0.09", "Al 3.18 -1.34 0.10"]}, "Bader_charges_and_volumes_in_HSE06": "N -2.35 e and 14.2 Å³; Ca +1.50 e and 9.5 Å³", "elastic_dipole_eV": {"HSE06": [36.1, 37.0, 10.9, -0.8, -0.3, 0.0], "DD-r²SCAN": [38.3, 39.1, 11.6, -0.8, -0.4, 0.0], "r²SCAN": [35.8, 36.7, 10.0, -0.8, -0.4, 0.1]}, "relaxation_volume_Å3": {"HSE06": 17.0, "DD-r²SCAN": 16.8, "r²SCAN": 16.9}, "relaxation_volume_with_the_Fermi_level_at_the_conduction_band_Å3": {"HSE06": 0.6, "DD-r²SCAN": 0.8, "r²SCAN": 1.0}, "slopes_of_the_formation_energy": {"meV_per_%_of_biaxial_strain": {"(0 0 1)": {"HSE06": -678, "DD-r²SCAN": -718, "r²SCAN": -677}}, "meV_per_%_of_strain_under_uniaxial_stress": {"[1 0 0]": {"HSE06": -234, "DD-r²SCAN": -250, "r²SCAN": -235}, "[0 1 0]": {"HSE06": -239, "DD-r²SCAN": -254, "r²SCAN": -240}, "[1 1 0]": {"HSE06": -241, "DD-r²SCAN": -256, "r²SCAN": -242}}}}], "levels": [{"transition": "(0/-1)", "notes": ["These charges' lowest forms are different centres, on unlike sites, along unlike axes or with their parts exchanged. So this level and its shifts hold only if the defect can move from one to the other."], "above_the_valence_band_eV": {"HSE06": 2.29, "DD-r²SCAN": 3.09, "r²SCAN": 1.34}, "growth_of_its_distance_from_the_valence_band_meV_per_GPa": {"HSE06": 2, "DD-r²SCAN": 4, "r²SCAN": 2}, "growth_of_its_distance_from_the_conduction_band_meV_per_GPa": {"HSE06": 49, "DD-r²SCAN": 46, "r²SCAN": 47}}, {"transition": "(-1/-2)", "above_the_valence_band_eV": {"HSE06": 4.17, "DD-r²SCAN": 5.44, "r²SCAN": 3.42}, "growth_of_its_distance_from_the_valence_band_meV_per_GPa": {"HSE06": 12, "DD-r²SCAN": 12, "r²SCAN": 12}, "growth_of_its_distance_from_the_conduction_band_meV_per_GPa": {"HSE06": 39, "DD-r²SCAN": 38, "r²SCAN": 37}}], "agreement_of_the_methods": "Each of the defect's volumes and slopes has 3 methods. Of the 19 that aren't close to zero, they agree on every sign, and their range is a median 6% of the largest size. They agree on the order of the charges' volumes.", "series_in_HSE06": {"hydrostatic_pressure": {"volume_change_%": [-1.5, 0.0, 1.5], "pressure_GPa": [3.99, 0.0, -3.74], "band_gap_eV": [8.369, 8.17, 7.973], "charge_0": {"change_in_formation_energy_meV": [354, 0, -353], "mean_distance_from_N_to_its_1_nearest_O_Å": [1.551, 1.552, 1.552], "mean_distance_from_Ca_to_its_4_nearest_O_Å": [2.177, 2.187, 2.196]}, "charge_-1": {"change_in_formation_energy_meV": [366, 0, -360], "mean_distance_from_N_to_its_3_nearest_Al_Å": [1.894, 1.904, 1.914], "mean_distance_from_Ca_to_its_5_nearest_O_Å": [2.143, 2.153, 2.164]}, "charge_-2": {"change_in_formation_energy_meV": [415, 0, -409], "mean_distance_from_N_to_its_3_nearest_Al_Å": [1.8, 1.807, 1.814], "mean_distance_from_Ca_to_its_5_nearest_O_Å": [2.161, 2.171, 2.182]}, "(0/-1)_between_different_centres_above_the_valence_band_eV": [2.304, 2.292, 2.285], "(-1/-2)_above_the_valence_band_eV": [4.215, 4.165, 4.116]}, "biaxial_strain_on_(0 0 1)": {"strain_%": [-2.0, -1.0, 0.0, 1.0, 2.0], "stress_GPa": [-13.01, -6.29, 0.0, 5.88, 11.37], "volume_change_per_unit_strain": 1.52, "band_gap_eV": [8.594, 8.408, 8.17, 7.843, 7.519], "rise_of_the_valence_top_beyond_its_mean_slope_meV": [222, 88, 0, -2, -6], "charge_0": {"change_in_formation_energy_meV": [707, 356, 0, -363, -732], "mean_distance_from_N_to_its_1_nearest_O_Å": [1.545, 1.549, 1.552, 1.553, 1.555], "mean_distance_from_Ca_to_its_4_nearest_O_Å": [2.158, 2.173, 2.187, 2.201, 2.216]}, "charge_-1": {"change_in_formation_energy_meV": [844, 445, 0, -527, -1046], "mean_distance_from_N_to_its_3_nearest_Al_Å": [1.885, 1.894, 1.904, 1.914, 1.924], "mean_distance_from_Ca_to_its_5_nearest_O_Å": [2.123, 2.138, 2.153, 2.168, 2.184]}, "charge_-2": {"change_in_formation_energy_meV": [925, 506, 0, -672, -1330], "mean_distance_from_N_to_its_3_nearest_Al_Å": [1.793, 1.8, 1.807, 1.815, 1.822], "mean_distance_from_Ca_to_its_5_nearest_O_Å": [2.141, 2.156, 2.171, 2.187, 2.203]}, "(0/-1)_between_different_centres_above_the_valence_band_eV": [2.429, 2.38, 2.292, 2.127, 1.977], "(-1/-2)_above_the_valence_band_eV": [4.246, 4.227, 4.165, 4.02, 3.882]}, "uniaxial_stress_along_[1 0 0]_unless_another_is_named": {"strain_%": [-1.0, 0.0, 1.0], "stress_GPa": [-4.3, 0.0, 4.23], "volume_change_per_unit_strain": 0.53, "band_gap_eV": [8.242, 8.17, 8.053], "rise_of_the_valence_top_beyond_its_mean_slope_meV": [40, 0, 0], "charge_0": {"direction": ["[0 1 0]", null, "[1 0 0]"], "change_in_formation_energy_meV": [72, 0, -202], "mean_distance_from_N_to_its_1_nearest_O_Å": [1.551, 1.552, 1.552], "mean_distance_from_Ca_to_its_4_nearest_O_Å": [2.183, 2.187, 2.194]}, "charge_-1": {"direction": ["[1 0 0]", null, "[1 1 0]"], "change_in_formation_energy_meV": [143, 0, -189], "mean_distance_from_N_to_its_3_nearest_Al_Å": [1.902, 1.904, 1.909], "mean_distance_from_Ca_to_its_5_nearest_O_Å": [2.149, 2.153, 2.161]}, "charge_-2": {"direction": ["[1 0 0]", null, "[1 1 0]"], "change_in_formation_energy_meV": [152, 0, -243], "mean_distance_from_N_to_its_3_nearest_Al_Å": [1.805, 1.807, 1.811], "mean_distance_from_Ca_to_its_5_nearest_O_Å": [2.168, 2.171, 2.18]}, "(0/-1)_between_different_centres_above_the_valence_band_eV": [2.362, 2.292, 2.305], "(-1/-2)_above_the_valence_band_eV": [4.174, 4.165, 4.111]}}, "run_times": ["HSE06 relaxation and search for lower states of the perfect supercell, in the DFT code (190 atoms): 35 s on one H200.", "HSE06 relaxation and search for lower states, in the DFT code, 3 runs (190 atoms): 29 to 34 s each on one H100.", "HSE06 relaxations and searches for lower states under strain of the perfect supercell, in the DFT code (190 atoms): 43 s on one H100.", "HSE06 relaxations and searches for lower states under strain of the perfect supercell, in the DFT code, 4 runs (190 atoms): 38 to 74 s each on one H200.", "HSE06 relaxations and searches for lower states under strain, in the DFT code, 3 runs (190 atoms): 147 to 195 s each on one H100.", "DD-r²SCAN relaxation and search for lower states of the perfect supercell, in the DFT code (190 atoms): 36 s on one H200.", "DD-r²SCAN relaxation and search for lower states, in the DFT code, 3 runs (190 atoms): 34 to 48 s each on one H100.", "r²SCAN relaxation and search for lower states of the perfect supercell, in the DFT code (190 atoms): 118 s on 8 vCPUs (AMD EPYC).", "r²SCAN relaxation and search for lower states, in the DFT code, 3 runs (190 atoms): 120 to 259 s each on 8 vCPUs (AMD EPYC 9755)."]}